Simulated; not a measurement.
{"formula": "RaTe2O6", "space_group": "Cmcm", "property": "orbital make-up of the electronic states", "method": {"name": "r²SCAN, with Löwdin's projections of the states", "program": "our DFT code", "known_error": "In our tests on 61 crystals, our DFT code and VASP agreed within 0.05 eV on a centre and 1 point on a share nine times in ten, but another choice of orbitals often changes a share by 10 to 60% of itself, and typically moves a centre by 0.1 eV, or by 0.3 for an early metal's d and 0.7 for a metal's p."}, "notes": ["Our DFT code projects the states on free atoms' orbitals, made orthogonal by Löwdin's method, and our own script averages over energy, so counts and shares are approximate.", "A shell's centre is the mean energy of the middle 80% of its filled states, over all its element's atoms, and its marks are the means around their 10% and 90% points. Its count includes its share of the bonds, so a formally empty shell has one too.", "What a shell has below the lowest energy that is counted, as in the 2s bands of N, O and F, is left out, so its count can be short.", "Energies are from the valence-band top, and states are counted down to −12 eV, or −17 for Te 5s. A shell may have gaps between its marks, so its centre is a mean and needn't be a level. Weight in a distant band can pull a mark far out, and the centre too.", "The shares of the highest filled and the lowest empty state are means over any states that are degenerate with them. Those within 0.3 eV can differ, since a flatter band nearby can outweigh that state.", "The rest of the states lies in shells that aren't named, such as most elements' outer s, or in no orbital, as between the atoms. Most metals' empty p shells aren't projected on, so their neighbours' counts and shares take in part of that weight.", "The empty d shell of Ra is projected on for the shares, and not for the counts.", "The d shell of Ra is wide enough to take in part of the neighbours' states, so its weight in the filled states can be too high.", "These states are calculated without spin–orbit coupling, which would split Te 5p.", "The remaining notes are on the crystal's structure and ground state.", "Nearly all the compounds of Ra from which the hull is built are copies of like elements' compounds, so a missing competing phase is likelier than usual.", "The gap in r²SCAN is typically 20 to 30% too narrow, by our tests."], "values": {"filled_shells": {"Te 5s": {"electrons_per_atom": 1.0, "centre_eV": -9.02, "lower_mark_eV": -11.4, "upper_mark_eV": -1.1}, "Te 5p": {"electrons_per_atom": 1.6, "centre_eV": -5.19, "lower_mark_eV": -8.3, "upper_mark_eV": -1.5}, "O 2p": {"electrons_per_atom": 5.1, "centre_eV": -2.84, "lower_mark_eV": -6.9, "upper_mark_eV": -0.9}}, "shares_within_0.3_eV_of_the_valence_band_top_percent": {"O 2p": 70, "Te 5p": 13, "Te 5s": 12, "Ra 6d": 2, "the rest": 3}, "shares_within_0.3_eV_of_the_conduction_band_bottom_percent": {"O 2p": 42, "Te 5s": 32, "Te 5p": 9, "Ra 6d": 5, "the rest": 12}, "shares_of_the_highest_filled_state_percent": {"O 2p": 69, "Te 5p": 13, "Te 5s": 13, "Ra 6d": 1, "the rest": 3}, "shares_of_the_lowest_empty_state_percent": {"O 2p": 39, "Te 5s": 32, "Te 5p": 9, "Ra 6d": 8, "the rest": 13}}, "structure": {"cell": {"a": 5.632, "b": 13.166, "c": 7.372}, "sites": [["Ra", "4c", 0, 0.2806, 0.25], ["Te", "4a", 0, 0, 0], ["Te", "4c", 0, 0.5832, 0.25], ["O", "4c", 0, 0.7221, 0.25], ["O", "4c", 0, 0.9525, 0.25], ["O", "16h", 0.2355, 0.1023, 0.0461]], "relaxed_in": "r²SCAN", "starting_structure": "a guess, made by putting other elements into another crystal's structure, with its cell estimated from like compounds, by learned potentials and a fit to DFT's volumes"}, "ground_state": {"method": "r²SCAN", "program": "our DFT code", "energy_above_hull_meV_per_atom": 0, "magnetic_order": "none"}, "run_times": {"this_property": ["Our DFT code, r²SCAN single point with density of states, 2 runs (18 atoms, 100 k-points, 968-point k-mesh for the density of states): 63 s each on 16 vCPUs (Intel Xeon).", "Of these, the runs added for the analysis of the shells (methods run: r²SCAN) used 17 vCPU-minutes.", "Of these, the runs added for the analysis of the band edges (methods run: r²SCAN) used 17 vCPU-minutes.", "A calculation may also rest on runs that weren't added for it."]}}